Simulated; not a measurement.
{"reaction": "MoF5 + CH3OH → Mo(CH3O)F4 + HF", "what": "Protolysis in the gas: the CH3O of CH3OH takes the place of F on Mo, and that leaves with its H.", "about": "One reaction of two uncharged molecules in the gas. The first is a precursor for atomic layer or chemical vapour deposition, a fragment of one or the product of its earlier exchanges, and the other a co-reactant, etchant, by-product or radical that it may meet. Such reactions run where doses overlap, and are only analogues of those on a surface. The reaction was listed by rule, so the same pair may react faster in another way, and its molecules may never have been made. Each is taken as a monomer, though some, such as BH3 and many of Al's, dimerise. Formulas show which atoms are joined, and no multiple bonds.", "method": {"program": "PySCF 2.15.1, in Gaussian basis sets with density fitting. Elements beyond Kr have scalar-relativistic core potentials, and lighter ones no relativity.", "search": "The learned potential OrbMol-v2 searched each molecule's shapes, conformers and spins. It sought the path from random guesses with the bonds half made, and by drawing the free molecules together, and followed each saddle down on both sides. Isomers of one complex are taken to interconvert freely.", "structures": "The lowest few forms of each molecule and the lowest path's saddles were relaxed in ωB97X-D3(BJ), in def2-TZVP with def2-SVP on C and H. So were that path's intermediates, and the reactants' complex and the deepest one where the potential binds them by over 34 kJ/mol, in one whole spin. That functional also gave the harmonic vibrations (by finite differences), the dipoles, the Mayer bond orders and the Hirshfeld charges, whose free atoms are spherical, spin-restricted Hartree–Fock ones.", "energies": "Single points on those structures in def2-TZVPD, with no counterpoise correction. ωB97M-V is the main method, and each molecule has the spin that is lowest in it. Open shells are unrestricted, and so is a singlet saddle, pair's complex or molecule with a partly filled d shell, where ωB97X-D3(BJ) finds that lower. Those states were tested for stability only in that functional, from which the others start. The d⁰ molecules of Cr, Ru and Os were tested too, unless a doubt says otherwise, but are taken as open shells only where all four functionals prefer that by 8 kJ/mol or more, since exact exchange favours it. Other singlet molecules are restricted and untested. r²SCAN has no exact exchange, and usually puts barriers too low. Spin–orbit coupling is left out, but for the levels of free O, OH and halogen atoms, which are from separate first-order PBE0 runs in our DFT code.", "CCSD(T)": "On restricted Hartree–Fock orbitals with a frozen core, in def2-TZVPP, plus MP2's change on going to def2-QZVPP. It isn't extrapolated to a complete basis. Transition metals' outer s and p shells, and the d shells of Ga to Br and In to I, are correlated in these valence bases with no counterpoise correction, which overbinds their saddles and complexes (by up to 26 kJ/mol, or 39%, in a few tests in MP2).", "thermal_terms": "Ideal gases at 1 bar, of rigid rotors with unscaled harmonic vibrations, each in one conformer. The entropy of modes under about 100 cm⁻¹ is damped by Grimme's formula. All the methods share these terms.", "rates": "Transition-state theory from the free reactants over each saddle, with Eckart's tunnelling. That is in series with their meeting, as hard spheres 5 Å across, and with the products' parting, by detailed balance with such a meeting (or for a single product, with its falling apart at kT/h). They're forward rates, in the limit of high pressure, with any complex in a steady state. An error of 10 kJ/mol changes one eightfold at 300 °C. The shared entropies' error can be tenfold too, and isn't in the spread."}, "known_errors": ["Against measurements on small molecules, ωB97M-V missed three of our five marks. Its reaction enthalpies are off by 7 kJ/mol on average (8%) in 27 cases with no transition metal, which passed, and by 20 (24%) in 14 with one, which missed. Its 16 rates of abstraction are off threefold on average, which passed. Its 12 other rates are off twentyfold, and their changes between like cases by 106%, which missed. The worst are its only two of transition metals: Ti(NMe2)4 with NH3 is ten million times too slow, for no known reason, and Fe(CO)4 with H2, which changes spin, 20,000 times too fast. Its 20 activation energies are off by 7 kJ/mol (42%), which missed. In that order CCSD(T), which lacks that Ti case, is off by 6%, 16%, elevenfold, eightfold and 21%. Four more cases have no calculated rate. Nearly all the rates are of silanes and germanes, and none is of Mo, W, Ru, Rh or Ir, nor of an exchange between centres, a silylation, an addition to an oxo or a transfer of O.", "In 47 random cases with a rate, most of them small, a separate search from other random starts gave one over ten times higher in 1 (2%), by 300,000 times, and over ten times lower in 2.", "DFT refines only the potential's lowest saddle for a stage, unless that fails. "], "molecules": {"MoF5": {"spin": "doublet", "reacting_bonds": ["Mo–F 1.81 Å, order 0.96"], "charges_e": ["Mo +1.08"], "dipole_D": 0.73, "symmetry_number": 2}, "CH3OH": {"spin": "singlet", "reacting_bonds": ["H–O 0.96 Å, order 0.98"], "dipole_D": 1.78, "symmetry_number": 1}, "Mo(CH3O)F4": {"spin": "doublet", "reacting_bonds": ["Mo–O 1.81 Å, order 1.14"], "charges_e": ["Mo +1.02"], "dipole_D": 2.79, "symmetry_number": 1}, "HF": {"spin": "singlet", "reacting_bonds": ["H–F 0.93 Å, order 0.97"], "dipole_D": 1.9, "symmetry_number": 1}}, "reaction_enthalpy_at_298_K_kJ_mol": {"ωB97M-V": -27.3, "PW6B95-D3(BJ)": -31.5, "PBE0-D3(BJ)": -30.8, "r²SCAN-D4": -27.5, "CCSD(T)": -41.1, "range": "13.8 kJ/mol, 44% of their mean size", "signs": "agree"}, "of_which_zero_point_kJ_mol": -4.6, "reaction_entropy_at_298_K_J_mol_K": -21.4, "ωB97M-V_reaction_free_energy_at_1_bar_kJ_mol": {"100 °C": -19.2, "200 °C": -17.0, "300 °C": -15.0, "400 °C": -13.1}, "paths": [{"whole_spin": "doublet", "tries": 216, "path": "The lowest found. A lower one may exist.", "stages": [{"saddle_between": "the reactants' complex and the products' complex, by descents in DFT", "imaginary_mode_cm-1": "641i", "enthalpy_over_the_free_reactants_at_298_K_kJ_mol": {"ωB97M-V": -23.7, "PW6B95-D3(BJ)": -20.7, "PBE0-D3(BJ)": -24.7, "r²SCAN-D4": -36.4, "CCSD(T)": -30.6, "range": "15.7 kJ/mol, 58% of their mean size", "signs": "agree"}, "of_which_zero_point_kJ_mol": -2.1, "entropy_at_298_K_J_mol_K": -173.2, "parting": ["Mo–F 2.16 Å, order 0.44", "H–O 1.27 Å, order 0.38"], "forming": ["Mo–O 1.98 Å, order 0.75", "H–F 1.11 Å, order 0.56"], "charge_on_the_first_reactants_atoms_e": -0.11, "spin_on_them": 0.98, "structure_Å": "Mo 0.00 0.00 0.00; F -0.55 -1.81 1.04; F 1.10 -1.00 -1.14; F -1.14 0.98 1.10; F -0.01 1.34 -1.23; F 1.29 0.02 1.26; C -1.52 -1.52 -2.13; H -2.50 -2.00 -2.29; H -0.71 -2.25 -2.26; H -1.39 -0.69 -2.84; O -1.52 -0.99 -0.79; H -1.26 -1.76 0.19"}], "lowest_complexes_found": [{"what": "the reactants' complex", "enthalpy_over_the_free_reactants_at_298_K_kJ_mol": {"ωB97M-V": -102.0, "PW6B95-D3(BJ)": -96.2, "PBE0-D3(BJ)": -93.9, "r²SCAN-D4": -101.0, "range": "8.1 kJ/mol, 8% of their mean size", "signs": "agree"}, "entropy_at_298_K_J_mol_K": -158.6, "parting": ["Mo–F 1.88 Å, order 0.86", "H–O 0.97 Å, order 0.93"], "forming": ["Mo–O 2.19 Å, order 0.38", "H–F 2.56 Å, order 0.00"], "charge_on_the_first_reactants_atoms_e": -0.26, "spin_on_them": 0.99}]}], "rates": {"°C": [100, 200, 300, 400], "log10_rate_constant_cm3_per_molecule_and_s": {"ωB97M-V": [-12.1, -12.6, -12.9, -13.1], "PW6B95-D3(BJ)": [-12.6, -13.0, -13.2, -13.3], "PBE0-D3(BJ)": [-12.0, -12.5, -12.8, -13.0], "r²SCAN-D4": [-10.4, -11.2, -11.8, -12.1], "CCSD(T)": [-11.2, -11.9, -12.3, -12.6], "range": [2.2, 1.8, 1.4, 1.2]}, "ωB97M-V_log10_chance_per_collision": [-2.8, -3.3, -3.6, -3.8], "ωB97M-V_limited_at_300_°C_by": "a saddle", "ωB97M-V_tunnelling_factor_at_the_highest_saddle": [1.0, 1.0, 1.0, 1.0]}, "doubts": ["Some of these results are doubtful; see the notes after them."], "notes_on_the_results": {"doubts": ["Its highest saddle lies below the free reactants in electronic energy, where transition-state theory overstates the rate. No barrier was sought on the way into the complex before it."]}, "run_times": ["search over shapes, conformers and spins, with the learned potential OrbMol-v2, 4 runs (2 to 10 atoms): 12 to 34 s each on 4 vCPUs (AMD EPYC).", "ωB97X-D3(BJ) relaxations and vibrations, and single points in four functionals, in PySCF (6 atoms): 1,001 s on 16 vCPUs (AMD EPYC).", "ωB97X-D3(BJ) relaxations and vibrations, and single points in four functionals, in PySCF, 2 runs (2 to 6 atoms): 10 to 31 s each on 4 vCPUs (AMD EPYC).", "ωB97X-D3(BJ) relaxations and vibrations, and single points in four functionals, in PySCF (10 atoms): 1,022 s on 8 vCPUs (AMD EPYC).", "search for a reaction's path, with the learned potential OrbMol-v2, 2 runs (12 atoms): 262 to 446 s each on 16 vCPUs (AMD EPYC).", "ωB97X-D3(BJ) saddle search and vibrations, and single points in four functionals, in PySCF (12 atoms): 3,950 s on 8 vCPUs (AMD EPYC).", "ωB97X-D3(BJ) relaxation of a complex, its vibrations, and single points in four functionals, in PySCF (12 atoms): 1,184 s on 8 vCPUs (AMD EPYC).", "CCSD(T) in a triple-zeta basis, and MP2 in that and a quadruple-zeta one, in PySCF, 2 runs (10 to 12 atoms): 6,704 to 13,305 s each on 32 vCPUs (AMD EPYC).", "CCSD(T) in a triple-zeta basis, and MP2 in that and a quadruple-zeta one, in PySCF (6 atoms): 2,412 s on 16 vCPUs (AMD EPYC).", "CCSD(T) in a triple-zeta basis, and MP2 in that and a quadruple-zeta one, in PySCF, 2 runs (2 to 6 atoms): 4 to 21 s each on 4 vCPUs (AMD EPYC)."]}